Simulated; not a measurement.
{"material": "C2/c Nb₂O₅(100) on Pm-3m LaAlO₃(110)", "family": "junctions of semiconductors and insulators", "design": {"substrate": "LaAlO3 Pm-3m", "film": "Nb2O5", "fit": 1}, "method": "One abrupt interface between two stoichiometric slabs in vacuum, at 0 K, with the film strained to the substrate. Indices are on the axes of each space group's standard setting. Each crystal was relaxed beforehand in r²SCAN+rVV10 in VASP. The learned potential PET-MAD ranked its faces and endings, and with D3 chose the arrangement, and but for magnetic metals and some other magnets set the film's thinning and inner displacements and each slab's far face, which DFT holds as they are. r²SCAN+rVV10 in our DFT code (PAW, 480 eV, dipole correction) relaxed up to 6 Å on each side of the interface, and the same atoms of each slab alone, for up to three pairs of endings. The values are those of the pair with the highest work of separation less the cost of its two cuts, which is the potential's less what the bare slabs gain in DFT. Band edges are those of the unstrained bulk crystals in HSE06, plus any spin–orbit shift from r²SCAN in VASP, lined up by the atoms' potentials in each slab's middle, and followed to the interface along any field there.", "check_against_measurements": {"summary": "The valence offsets were compared with published measurements on 103 pairs, whatever face was measured, and the conduction offsets on 40, many of them derived from measured gaps. They were 0.91 and 0.93 eV off (root mean square). Half of the valence offsets were within 0.38 eV, but 19 missed by over 1 eV, and the worst by 3.9 eV. Sorted afterwards, those with a face that is said to be made neutral by a partly filled plane, or with a warning of a field, did no better than predicting no change, and those with a gap of over 6 eV were about 1.2 eV off. The work and the dipole are unchecked. About a fifth of the library was added after this comparison: most of its magnets, ordered alloys and semimetals, every crystal of over 24 atoms, and those with Pr, Nd or a noble gas.", "properties": {"valence offset": {"bar": "missed, with a mean error in a change of 0.92 eV, against a bar of 0.35 and 1.76 for predicting no change", "least_change_taken_as_resolved": "0.95 eV"}, "conduction offset": {"bar": "missed, with a mean error in a change of 0.70 eV, against a bar of 0.35 and 1.42 for predicting no change", "least_change_taken_as_resolved": "0.95 eV"}}}, "known_limit": "Our DFT code often warns that a k-mesh, which is shifted off Γ, lacks the crystal's symmetry. For 107 bulk crystals with that warning, the HSE06 gaps were within 0.1 eV of VASP's. Its effect on the slabs is untested.", "warnings": ["Nothing tests how far the two crystals would react in time, or whether this interface could be grown. Other faces, endings or oxygen contents can give very different values."], "caution": "Some of these results are doubtful; see the notes after them.", "substrate": {"formula": "LaAlO3", "space_group": "Pm-3m", "lattice_lengths_A": [3.775, 3.775, 3.775], "face": "(110)", "cells_in_the_ending": 1, "outer_planes_before_relaxing": "O, LaAlO at 1.3 Å, O₂ at 2.7 Å (the cut goes through a plane of O₂, and leaves it partly filled, with O)", "on_the_relaxed_bare_face": "each element's outermost atom lies at a depth of 0.0 Å for O, 0.9 Å for La and 1.1 Å for Al", "hse06_gap_eV": 4.87, "r2scan_rvv10_gap_without_spin_orbit_coupling_eV": 4.0, "spin_orbit_coupling_included": true, "bare_ionisation_energy_eV": 7.39, "bare_electron_affinity_eV": 2.53}, "film": {"formula": "Nb2O5", "space_group": "C2/c", "lattice_lengths_A": [12.77, 4.868, 5.545], "face": "(100)", "cells_in_the_ending": 1, "outer_planes_before_relaxing": "O₂, Nb₂ at 0.8 Å, O₂ at 1.2 Å, O₂ at 2.5 Å", "on_the_relaxed_bare_face": "each element's outermost atom lies at a depth of 0.0 Å for O and 0.9 Å for Nb", "note": "The lattice lengths are the unstrained crystal's, and the bare levels the strained film's.", "hse06_gap_eV": 4.11, "r2scan_rvv10_gap_without_spin_orbit_coupling_eV": 3.09, "spin_orbit_coupling_included": true, "bare_ionisation_energy_eV": 8.82, "bare_electron_affinity_eV": 4.71}, "fit": "3 cells of Nb₂O₅(100) on 4 of LaAlO₃(110), with [001] along [1-10], in 80.6 Å² and 266 atoms; the film is strained by +3.4% and −3.7% in the plane and +0.2% along its normal", "values": {"valence_offset_eV": -0.25, "conduction_offset_eV": -1.01, "work_of_separation_J_per_m2": 1.24, "shortest_distance_across_A": 1.93, "interface_dipole_eV": 1.18, "alignment": "staggered (type II), with the lower conduction edge in Nb₂O₅ and the higher valence edge in LaAlO₃"}, "standard_errors": {}, "definitions": {"valence_offset_eV": "The film's valence edge less the substrate's.", "conduction_offset_eV": "The film's conduction edge less the substrate's.", "work_of_separation_J_per_m2": "The energy to part the interface into two relaxed slabs, with the film still strained.", "shortest_distance_across_A": "The shortest distance between an atom of the substrate and one of the film.", "interface_dipole_eV": "How far joining raises the film's levels against the substrate's, from where a common vacuum level puts them."}, "search": ["the learned potential PET-MAD, with D3's dispersion, relaxed 32 placings, and has a work of separation of 1.32 J/m² for this one", "LaAlO₃ ends, before relaxing and in one cell of its face, in O, LaAlO at 1.3 Å, O₂ at 2.7 Å (the cut goes through a plane of O₂, and leaves it partly filled, with O)", "Nb₂O₅ ends, before relaxing and in one cell of its face, in O₂, Nb₂ at 0.8 Å, O₂ at 1.2 Å, O₂ at 2.5 Å"], "other_endings": [], "bonding": "shortest distance across 1.93 Å (O–Al, the film's atom first); contacts within 1.17 times their covalent radii and 0.7 Å of both atoms' shortest: O–Al 1.2 per nm² at 1.93 Å, Nb–O 3.7 per nm² at 2.01–2.06 Å, O–La 6.2 per nm² at 2.47–2.87 Å", "structure": {"cell_A": [[0.0, 5.338, 0.0], [-15.099, 0.0, 0.0], [0.0, 0.0, 50.4]], "symbols": "O La Al O O O La Al O O O La Al O O O La Al O O O La Al O O O La Al O O O La Al O O O La Al O O O La Al O O O La Al O O O La Al O O O La Al O O O La Al O O O La Al O O O La Al O O O La Al O O O La Al O O O La Al O O O La Al O O O La Al O O O La Al O O O La Al O O O La Al O O O La Al O O O La Al O O O La Al O O O La Al O O O La Al O O O O Nb Nb O O O O O O Nb Nb O O O O Nb Nb O O O O O O Nb Nb O O O O Nb Nb O O O O O O Nb Nb O O O O Nb Nb O O O O O O Nb Nb O O O O Nb Nb O O O O O O Nb Nb O O O O Nb Nb O O O O O O Nb Nb O O O O Nb Nb O O O O O O Nb Nb O O O O Nb Nb O O O O O O Nb Nb O O O O Nb Nb O O O O O O Nb Nb O O", "substrate_atoms": 140, "positions_from_the_learned_potential_A": [[-9.44, 4.32, 6.7], [-11.32, 5.28, 7.66], [-9.44, 2.82, 7.77], [-11.32, 2.53, 7.6], [-9.44, 1.28, 8.9], [-9.44, 3.9, 9.22], [-11.33, 2.65, 10.41], [-9.44, 0.0, 10.38], [-11.32, 0.02, 10.38], [-9.44, 4.06, 11.79], [-9.44, 1.38, 11.67], [-11.32, 0.0, 13.06], [-9.44, 2.67, 13.06], [-11.32, 2.67, 13.06], [-9.44, 1.33, 14.39], [-9.44, 4.0, 14.39], [-11.32, 2.67, 15.73], [-9.44, 0.0, 15.73], [-11.32, 0.0, 15.73], [-9.44, 4.0, 17.06], [-9.44, 1.33, 17.06], [-11.32, 0.0, 18.39], [-9.44, 2.67, 18.39], [-11.32, 2.67, 18.39], [-9.45, 1.35, 19.74], [-9.47, 4.02, 19.7], [-11.3, 2.65, 21.03], [-9.44, 0.01, 21.07], [-11.33, 0.06, 21.09], [-9.42, 3.98, 22.31], [-9.44, 1.28, 22.52], [-11.32, 5.26, 23.82], [-9.38, 2.79, 23.64], [-11.26, 2.58, 23.74], [-9.22, 4.1, 24.96], [-5.66, 4.32, 6.7], [-7.55, 5.28, 7.66], [-5.66, 2.82, 7.77], [-7.55, 2.53, 7.6], [-5.66, 1.28, 8.9], [-5.66, 3.9, 9.22], [-7.55, 2.65, 10.41], [-5.66, 0.0, 10.38], [-7.55, 0.02, 10.38], [-5.66, 4.06, 11.79], [-5.66, 1.38, 11.67], [-7.55, 0.0, 13.06], [-5.66, 2.67, 13.06], [-7.55, 2.67, 13.06], [-5.66, 1.33, 14.39], [-5.66, 4.0, 14.39], [-7.55, 2.67, 15.73], [-5.66, 0.0, 15.73], [-7.55, 0.0, 15.73], [-5.66, 4.0, 17.06], [-5.66, 1.33, 17.06], [-7.55, 0.0, 18.39], [-5.66, 2.67, 18.39], [-7.55, 2.67, 18.39], [-5.66, 1.41, 19.76], [-5.66, 4.13, 19.56], [-7.56, 2.64, 21.01], [-5.67, 5.33, 21.0], [-7.57, 0.01, 20.98], [-5.67, 3.81, 22.03], [-5.71, 1.2, 22.46], [-7.48, 5.31, 23.75], [-5.67, 2.8, 23.51], [-7.52, 2.53, 23.65], [-5.62, 4.3, 24.48], [-1.89, 4.32, 6.7], [-3.77, 5.28, 7.66], [-1.89, 2.82, 7.77], [-3.77, 2.53, 7.6], [-1.89, 1.28, 8.9], [-1.89, 3.9, 9.22], [-3.78, 2.65, 10.41], [-1.89, 0.0, 10.38], [-3.77, 0.02, 10.38], [-1.89, 4.06, 11.79], [-1.89, 1.38, 11.67], [-3.77, 0.0, 13.06], [-1.89, 2.67, 13.06], [-3.77, 2.67, 13.06], [-1.89, 1.33, 14.39], [-1.89, 4.0, 14.39], [-3.77, 2.67, 15.73], [-1.89, 0.0, 15.73], [-3.77, 0.0, 15.73], [-1.89, 4.0, 17.06], [-1.89, 1.33, 17.06], [-3.77, 0.0, 18.39], [-1.89, 2.67, 18.39], [-3.77, 2.67, 18.39], [-1.86, 1.32, 19.74], [-1.88, 3.99, 19.74], [-3.73, 2.65, 21.05], [-1.87, 5.32, 21.1], [-3.77, 0.03, 21.02], [-1.95, 3.97, 22.43], [-1.84, 1.31, 22.47], [-3.82, 0.03, 23.7], [-1.96, 2.68, 23.84], [-3.86, 2.46, 23.66], [-2.34, 4.12, 25.01], [-13.21, 4.32, 6.7], [-15.1, 5.28, 7.66], [-13.21, 2.82, 7.77], [-15.1, 2.53, 7.6], [-13.21, 1.28, 8.9], [-13.21, 3.9, 9.22], [-0.0, 2.65, 10.41], [-13.21, 0.0, 10.38], [-15.1, 0.02, 10.38], [-13.21, 4.06, 11.79], [-13.21, 1.38, 11.67], [0.0, 0.0, 13.06], [-13.21, 2.67, 13.06], [0.0, 2.67, 13.06], [-13.21, 1.33, 14.39], [-13.21, 4.0, 14.39], [0.0, 2.67, 15.73], [-13.21, 0.0, 15.73], [0.0, 0.0, 15.73], [-13.21, 4.0, 17.06], [-13.21, 1.33, 17.06], [0.0, 0.0, 18.39], [-13.21, 2.67, 18.39], [0.0, 2.67, 18.39], [-13.23, 1.43, 19.85], [-13.18, 4.12, 19.61], [-0.07, 2.65, 21.13], [-13.22, 5.3, 21.09], [-15.09, 5.29, 21.09], [-13.12, 3.79, 22.16], [-13.26, 1.11, 22.75], [-0.15, 5.3, 24.0], [-13.21, 2.74, 23.61], [-0.0, 2.74, 23.71], [-13.23, 4.14, 24.74], [-7.31, 0.82, 43.7], [-12.03, 3.48, 43.7], [-8.32, 2.27, 42.95], [-11.04, 4.94, 42.95], [-9.51, 3.8, 43.07], [-9.84, 1.13, 43.08], [-11.56, 4.86, 41.14], [-7.79, 2.19, 41.14], [-10.01, 2.91, 39.79], [-9.34, 0.24, 39.78], [-10.96, 4.38, 39.39], [-8.39, 1.71, 39.39], [-11.82, 0.89, 38.61], [-7.54, 3.56, 38.61], [-10.05, 4.55, 37.49], [-9.3, 1.88, 37.49], [-10.9, 1.04, 36.7], [-8.45, 3.71, 36.7], [-11.86, 2.52, 36.32], [-7.49, 5.19, 36.32], [-9.1, 3.26, 34.96], [-10.26, 0.59, 34.96], [-7.48, 1.33, 33.61], [-11.87, 4.0, 33.6], [-8.45, 2.8, 33.22], [-10.9, 0.13, 33.23], [-9.3, 4.64, 32.43], [-10.05, 1.97, 32.44], [-7.55, 2.95, 31.3], [-11.8, 0.27, 31.31], [-8.35, 4.79, 30.47], [-10.93, 2.14, 30.62], [-9.36, 0.92, 30.11], [-9.99, 3.59, 30.12], [-11.71, 1.72, 28.9], [-7.74, 4.3, 28.76], [-9.82, 5.29, 27.36], [-9.18, 2.43, 27.18], [-10.91, 1.66, 27.25], [-8.45, 4.17, 26.92], [-11.54, 3.29, 26.55], [-7.22, 0.3, 26.23], [-12.35, 0.82, 43.7], [-1.96, 3.48, 43.7], [-13.35, 2.27, 42.95], [-0.98, 4.94, 42.95], [-14.54, 3.8, 43.07], [-14.87, 1.13, 43.08], [-1.5, 4.86, 41.14], [-12.82, 2.19, 41.14], [-15.04, 2.91, 39.79], [-14.38, 0.24, 39.78], [-0.9, 4.38, 39.39], [-13.42, 1.71, 39.39], [-1.75, 0.89, 38.61], [-12.57, 3.56, 38.61], [-15.09, 4.55, 37.49], [-14.33, 1.88, 37.49], [-0.84, 1.04, 36.7], [-13.48, 3.71, 36.7], [-1.8, 2.52, 36.32], [-12.52, 5.19, 36.32], [-14.13, 3.26, 34.96], [-0.19, 0.59, 34.96], [-12.52, 1.33, 33.61], [-1.8, 4.0, 33.6], [-13.48, 2.8, 33.22], [-0.84, 0.13, 33.23], [-14.33, 4.64, 32.43], [-15.09, 1.97, 32.44], [-12.56, 2.97, 31.31], [-1.73, 0.28, 31.3], [-13.4, 4.79, 30.49], [-0.89, 2.1, 30.51], [-14.34, 0.94, 30.22], [-15.01, 3.56, 30.08], [-1.31, 1.44, 28.72], [-12.87, 4.57, 28.66], [-14.69, 0.16, 26.43], [-14.07, 2.67, 26.96], [-0.67, 1.86, 26.98], [-13.16, 4.35, 26.78], [-1.35, 3.55, 27.13], [-11.98, 0.63, 26.06], [-2.28, 0.82, 43.7], [-7.0, 3.48, 43.7], [-3.28, 2.27, 42.95], [-6.01, 4.94, 42.95], [-4.47, 3.8, 43.07], [-4.81, 1.13, 43.08], [-6.53, 4.86, 41.14], [-2.75, 2.19, 41.14], [-4.97, 2.91, 39.79], [-4.31, 0.24, 39.78], [-5.93, 4.38, 39.39], [-3.35, 1.71, 39.39], [-6.78, 0.89, 38.61], [-2.5, 3.56, 38.61], [-5.02, 4.55, 37.49], [-4.27, 1.88, 37.49], [-5.87, 1.04, 36.7], [-3.41, 3.71, 36.7], [-6.83, 2.52, 36.32], [-2.45, 5.19, 36.32], [-4.06, 3.26, 34.96], [-5.22, 0.59, 34.96], [-2.45, 1.33, 33.61], [-6.83, 4.0, 33.6], [-3.42, 2.8, 33.22], [-5.87, 0.13, 33.23], [-4.27, 4.64, 32.43], [-5.02, 1.97, 32.44], [-2.49, 2.95, 31.26], [-6.78, 0.28, 31.31], [-3.35, 4.82, 30.51], [-5.91, 2.14, 30.58], [-4.29, 0.99, 30.21], [-5.0, 3.62, 30.15], [-6.43, 1.51, 28.8], [-2.95, 4.51, 28.72], [-4.37, 0.24, 26.46], [-4.23, 2.66, 27.03], [-5.92, 1.49, 27.04], [-3.21, 4.12, 26.84], [-6.76, 2.93, 26.39], [-1.66, 1.49, 25.33]], "relaxed_positions_A": [[-9.44, 4.32, 6.7], [-11.32, 5.28, 7.66], [-9.44, 2.82, 7.77], [-11.32, 2.53, 7.6], [-9.44, 1.28, 8.9], [-9.44, 3.9, 9.22], [-11.33, 2.65, 10.41], [-9.44, 0.0, 10.38], [-11.32, 0.02, 10.38], [-9.44, 4.06, 11.79], [-9.44, 1.38, 11.67], [-11.32, 0.0, 13.06], [-9.44, 2.67, 13.06], [-11.32, 2.67, 13.06], [-9.44, 1.33, 14.39], [-9.44, 4.0, 14.39], [-11.32, 2.67, 15.73], [-9.44, 0.0, 15.73], [-11.32, 0.0, 15.73], [-9.44, 4.0, 17.06], [-9.44, 1.33, 17.06], [-11.32, 0.0, 18.39], [-9.44, 2.67, 18.39], [-11.32, 2.67, 18.39], [-9.45, 1.35, 19.76], [-9.48, 4.02, 19.72], [-11.3, 2.66, 21.03], [-9.44, 0.01, 21.08], [-11.34, 0.07, 21.11], [-9.43, 4.0, 22.35], [-9.44, 1.29, 22.54], [-11.32, 5.28, 23.81], [-9.39, 2.79, 23.66], [-11.27, 2.57, 23.78], [-9.22, 4.1, 25.0], [-5.66, 4.32, 6.7], [-7.55, 5.28, 7.66], [-5.66, 2.82, 7.77], [-7.55, 2.53, 7.6], [-5.66, 1.28, 8.9], [-5.66, 3.9, 9.22], [-7.55, 2.65, 10.41], [-5.66, 0.0, 10.38], [-7.55, 0.02, 10.38], [-5.66, 4.06, 11.79], [-5.66, 1.38, 11.67], [-7.55, 0.0, 13.06], [-5.66, 2.67, 13.06], [-7.55, 2.67, 13.06], [-5.66, 1.33, 14.39], [-5.66, 4.0, 14.39], [-7.55, 2.67, 15.73], [-5.66, 0.0, 15.73], [-7.55, 0.0, 15.73], [-5.66, 4.0, 17.06], [-5.66, 1.33, 17.06], [-7.55, 0.0, 18.39], [-5.66, 2.67, 18.39], [-7.55, 2.67, 18.39], [-5.66, 1.42, 19.79], [-5.66, 4.12, 19.58], [-7.55, 2.64, 21.02], [-5.67, 5.33, 21.01], [-7.57, 0.01, 21.01], [-5.67, 3.82, 22.06], [-5.71, 1.21, 22.49], [-7.48, 5.32, 23.74], [-5.67, 2.81, 23.54], [-7.53, 2.54, 23.68], [-5.62, 4.31, 24.51], [-1.89, 4.32, 6.7], [-3.77, 5.28, 7.66], [-1.89, 2.82, 7.77], [-3.77, 2.53, 7.6], [-1.89, 1.28, 8.9], [-1.89, 3.9, 9.22], [-3.78, 2.65, 10.41], [-1.89, 0.0, 10.38], [-3.77, 0.02, 10.38], [-1.89, 4.06, 11.79], [-1.89, 1.38, 11.67], [-3.77, 0.0, 13.06], [-1.89, 2.67, 13.06], [-3.77, 2.67, 13.06], [-1.89, 1.33, 14.39], [-1.89, 4.0, 14.39], [-3.77, 2.67, 15.73], [-1.89, 0.0, 15.73], [-3.77, 0.0, 15.73], [-1.89, 4.0, 17.06], [-1.89, 1.33, 17.06], [-3.77, 0.0, 18.39], [-1.89, 2.67, 18.39], [-3.77, 2.67, 18.39], [-1.85, 1.32, 19.76], [-1.88, 3.99, 19.76], [-3.73, 2.65, 21.05], [-1.87, 5.33, 21.12], [-3.77, 0.04, 21.05], [-1.95, 3.99, 22.47], [-1.83, 1.32, 22.5], [-3.82, 0.04, 23.71], [-1.96, 2.68, 23.88], [-3.87, 2.46, 23.69], [-2.36, 4.11, 25.06], [-13.21, 4.32, 6.7], [-15.1, 5.28, 7.66], [-13.21, 2.82, 7.77], [-15.1, 2.53, 7.6], [-13.21, 1.28, 8.9], [-13.21, 3.9, 9.22], [-0.0, 2.65, 10.41], [-13.21, 0.0, 10.38], [-15.1, 0.02, 10.38], [-13.21, 4.06, 11.79], [-13.21, 1.38, 11.67], [0.0, 0.0, 13.06], [-13.21, 2.67, 13.06], [0.0, 2.67, 13.06], [-13.21, 1.33, 14.39], [-13.21, 4.0, 14.39], [0.0, 2.67, 15.73], [-13.21, 0.0, 15.73], [0.0, 0.0, 15.73], [-13.21, 4.0, 17.06], [-13.21, 1.33, 17.06], [0.0, 0.0, 18.39], [-13.21, 2.67, 18.39], [0.0, 2.67, 18.39], [-13.24, 1.43, 19.87], [-13.18, 4.11, 19.64], [-0.06, 2.66, 21.13], [-13.23, 5.31, 21.11], [-15.09, 5.29, 21.13], [-13.11, 3.81, 22.21], [-13.27, 1.12, 22.78], [-0.15, 5.3, 24.0], [-13.21, 2.75, 23.64], [0.0, 2.75, 23.76], [-13.22, 4.14, 24.78], [-7.31, 0.82, 43.74], [-12.03, 3.48, 43.74], [-8.32, 2.28, 42.99], [-11.05, 4.94, 42.99], [-9.51, 3.81, 43.11], [-9.84, 1.13, 43.12], [-11.57, 4.86, 41.18], [-7.79, 2.2, 41.18], [-10.01, 2.92, 39.83], [-9.35, 0.25, 39.82], [-10.96, 4.38, 39.43], [-8.39, 1.71, 39.43], [-11.82, 0.9, 38.65], [-7.54, 3.57, 38.65], [-10.05, 4.55, 37.53], [-9.3, 1.89, 37.53], [-10.91, 1.05, 36.74], [-8.45, 3.71, 36.74], [-11.86, 2.52, 36.36], [-7.49, 5.19, 36.36], [-9.1, 3.26, 35.0], [-10.26, 0.59, 35.0], [-7.48, 1.33, 33.65], [-11.87, 4.0, 33.64], [-8.45, 2.8, 33.26], [-10.9, 0.14, 33.27], [-9.3, 4.64, 32.47], [-10.05, 1.97, 32.48], [-7.55, 2.95, 31.35], [-11.8, 0.27, 31.35], [-8.35, 4.77, 30.49], [-10.94, 2.13, 30.66], [-9.37, 0.9, 30.14], [-9.99, 3.58, 30.17], [-11.74, 1.7, 28.96], [-7.73, 4.28, 28.8], [-9.82, 5.27, 27.44], [-9.17, 2.41, 27.22], [-10.91, 1.65, 27.31], [-8.47, 4.16, 26.92], [-11.53, 3.27, 26.61], [-7.22, 0.27, 26.29], [-12.35, 0.82, 43.74], [-1.96, 3.48, 43.74], [-13.35, 2.28, 42.99], [-0.98, 4.94, 42.99], [-14.54, 3.81, 43.11], [-14.87, 1.13, 43.12], [-1.5, 4.86, 41.18], [-12.82, 2.2, 41.18], [-15.04, 2.92, 39.83], [-14.38, 0.25, 39.82], [-0.9, 4.38, 39.43], [-13.42, 1.71, 39.43], [-1.75, 0.9, 38.65], [-12.57, 3.57, 38.65], [-15.09, 4.55, 37.53], [-14.33, 1.89, 37.53], [-0.84, 1.05, 36.74], [-13.48, 3.71, 36.74], [-1.8, 2.52, 36.36], [-12.52, 5.19, 36.36], [-14.13, 3.26, 35.0], [-0.19, 0.59, 35.0], [-12.52, 1.33, 33.65], [-1.8, 4.0, 33.64], [-13.48, 2.8, 33.26], [-0.84, 0.14, 33.27], [-14.33, 4.64, 32.47], [-15.09, 1.97, 32.48], [-12.57, 2.97, 31.35], [-1.73, 0.28, 31.34], [-13.39, 4.77, 30.51], [-0.89, 2.08, 30.53], [-14.35, 0.93, 30.25], [-15.01, 3.56, 30.14], [-1.35, 1.45, 28.77], [-12.86, 4.54, 28.7], [-14.68, 0.16, 26.51], [-14.08, 2.67, 26.96], [-0.68, 1.85, 27.01], [-13.16, 4.34, 26.79], [-1.35, 3.54, 27.17], [-11.96, 0.62, 26.1], [-2.28, 0.82, 43.74], [-7.0, 3.48, 43.74], [-3.28, 2.28, 42.99], [-6.01, 4.94, 42.99], [-4.47, 3.81, 43.11], [-4.81, 1.13, 43.12], [-6.53, 4.86, 41.18], [-2.76, 2.2, 41.18], [-4.97, 2.92, 39.83], [-4.31, 0.25, 39.82], [-5.93, 4.38, 39.43], [-3.35, 1.71, 39.43], [-6.78, 0.9, 38.65], [-2.5, 3.57, 38.65], [-5.02, 4.55, 37.53], [-4.27, 1.89, 37.53], [-5.87, 1.05, 36.74], [-3.42, 3.71, 36.74], [-6.83, 2.52, 36.36], [-2.46, 5.19, 36.36], [-4.06, 3.26, 35.0], [-5.22, 0.59, 35.0], [-2.45, 1.33, 33.65], [-6.84, 4.0, 33.64], [-3.42, 2.8, 33.26], [-5.87, 0.14, 33.27], [-4.27, 4.64, 32.47], [-5.02, 1.97, 32.48], [-2.5, 2.95, 31.31], [-6.78, 0.28, 31.36], [-3.34, 4.8, 30.54], [-5.92, 2.12, 30.61], [-4.3, 0.97, 30.24], [-5.0, 3.61, 30.19], [-6.48, 1.51, 28.86], [-2.92, 4.5, 28.77], [-4.37, 0.24, 26.51], [-4.24, 2.66, 27.1], [-5.93, 1.47, 27.1], [-3.22, 4.12, 26.87], [-6.76, 2.9, 26.43], [-1.66, 1.49, 25.37]], "largest_force_eV_per_A": 0.044}, "notes_on_the_results": {"warnings": ["LaAlO₃'s bare levels, and so the dipole, are those of its partly filled plane, and may be far from a real surface's. So may the line-up, where the crystals hardly bond.", "Alone, the slab of Nb₂O₅ has states deep in its gap, as a face that isn't fully reconstructed does. Its bare levels, the dipole and the work may therefore be far from a real surface's, and so may the line-up where the crystals hardly bond.", "The joined cell has rearranged, moving an atom of O in Nb₂O₅ by 1.7 Å, and another search could end elsewhere.", "The crystals have begun to react or mix, and the values include that. These atoms have lost at least half of their shortest bonds to their own crystal, and are bonded to the other: 1 O of Nb₂O₅ (from Nb to Al).", "Alone, the slab of Nb₂O₅ has rearranged, moving an atom of O by 1.3 Å. Its bare levels are that slab's, and the work is measured against it."]}, "run_times": ["structure search with the learned potential PET-MAD and D3 (266 atoms): 679 s on 16 vCPUs (AMD EPYC).", "r²SCAN+rVV10 potentials and edges of a bulk crystal in our DFT code, 2 runs (5 to 14 atoms): 4 to 8 s each on 16 vCPUs (AMD EPYC, Intel Xeon).", "HSE06 band edges of a bulk crystal in our DFT code, 2 runs (5 to 14 atoms): 5 to 19 s each on 16 vCPUs (AMD EPYC, Intel Xeon).", "r²SCAN+rVV10 relaxation of a slab in our DFT code, 3 runs (126 to 266 atoms): 162 to 1,330 s each on 16 vCPUs (AMD EPYC).", "r²SCAN+rVV10 single point of a slab in our DFT code, 3 runs (126 to 266 atoms): 79 to 366 s each on 16 vCPUs (AMD EPYC, Intel Xeon)."]}